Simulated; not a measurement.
{"formula": "EuB5O7F3", "space_group": "Cmc2_1", "property": "magnetic ground state among collinear orders", "method": {"name": "r²SCAN", "program": "dft", "known_error": "On compounds whose moments are Eu's in our tests, it told rightly whether a magnet has a net moment or is an antiferromagnet in 40 of 65, gave a net moment to 25 of the 51 antiferromagnets, and gave moments to all 6 that have no magnetic order. Its competing phases and elements may have used any of our builds. Put on one zero, their energies agreed within 0.13 meV per atom in nine of ten, but about one magnetic run in fifty ended in another state."}, "notes": ["The moments are spins alone, and a site's is that within a sphere whose radius is about 0.4 of its atom's shortest bond.", "r²SCAN can make the volume of a compound of divalent Eu 5% too small.", "r²SCAN puts europium's filled 4f states too high, so the real gap may be much wider than r²SCAN's."], "caution": "Some of these results are doubtful; see the notes after them.", "values": {"magnetic_order": "ferromagnetic", "kind_of_order_is_decided_in_this_method": false, "net_moment_μB_per_formula_unit": 7.0, "magnetisation_T": 0.46, "site_moments_μB": {"Eu": 6.77}}, "structure": {"cell": {"a": 10.015, "b": 8.674, "c": 8.081}, "sites": [["Eu", "4a", 0, 0.2409, 0], ["B", "4a", 0, 0.1748, 0.3857], ["B", "8b", 0.135, 0.3573, 0.58], ["B", "8b", 0.2337, 0.2345, 0.3269], ["O", "4a", 0, 0.3104, 0.5041], ["O", "8b", 0.1146, 0.1753, 0.2783], ["O", "8b", 0.1497, 0.2875, 0.7417], ["O", "8b", 0.2429, 0.3163, 0.4706], ["F", "4a", 0, 0.0407, 0.4865], ["F", "8b", 0.132, 0.4796, 0.0959]], "relaxed_in": "r²SCAN", "starting_structure": "a guess, made by putting other elements into another crystal's structure, and relaxing or resizing it with learned potentials"}, "ground_state": {"method": "r²SCAN", "program": "dft", "energy_above_hull_meV_per_atom": 0}, "notes_on_the_results": {"notes": ["The lowest orders that were compared lie within 1 meV per magnetic atom of each other, so in this method the crystal would order only below about 10 K, if at all, unless other pairs of spins couple more strongly.", "The magnetic order is undecided, since the lowest states are too close to rank with confidence. One of them has opposed spins and no net moment, and the values are for another.", "This is the lowest state found from nine collinear starts. An order that turns over less often, as with two layers up and two down, or unevenly, as with one spin in four, lies closer to parallel spins, at 0.0 meV per Eu with the full k-points, but isn't counted as the best other state. The gap depends on the order: in r²SCAN and on the same k-points, another state, with opposed spins and no net moment, has a gap that is 0.06 eV wider."]}}